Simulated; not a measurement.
{"material": "amorphous Si₅₉Ta₄₁ oxynitride with 20% N", "family": "silicate, aluminate and oxynitride glasses", "design": {"Al": 0, "Mg": 0, "Sr": 0, "La": 0, "Y": 0, "Sc": 0, "Ta": 41, "Ti": 0, "nitrogen": 20}, "nominal_atomic_percent": {"Si": 19.64, "Ta": 13.65, "O": 53.37, "N": 13.34}, "method": "One small cell of this glass, which a learned potential quenched from the melt. r²SCAN in the DFT code relaxed the atoms without spin, in a cell whose volume the potential had set, and HSE06 was run on the result. A gap lies between a cell's highest filled and lowest empty levels at Γ, so tail and defect states count. The formation energy is from the elements' crystals and O₂ and N₂ molecules, with no correction. The quench is many orders of magnitude faster than any real melt's, and the glass has no hydrogen or pores, so a deposited film may be denser or lighter. This composition may crystallise, unmix or lose nitrogen when it is really melted.", "check_against_measurements": "None of these values has been checked against measurements.", "atoms_in_the_cell": {"N": 11, "O": 43, "Si": 16, "Ta": 11}, "shows_crystalline_order": false, "formation_energy_ev_per_atom": -2.458, "r2scan_gap_ev": 2.476, "hse06_gap_ev": 3.33, "relaxation": {"converged": true, "steps": 9, "energy_change_ev": -0.382, "largest_force_left_ev_per_angstrom": 0.026}, "structure_from_the_learned_potential": {"cubic_cell_side_angstrom": 10.651, "positions_angstrom": {"N": [[4.454, 5.684, 8.568], [1.246, 4.194, 1.17], [8.885, 0.924, 0.368], [5.77, 3.703, 6.981], [0.236, 6.517, 1.491], [0.681, 2.336, 7.331], [10.61, 7.793, 7.622], [1.59, 5.85, 9.593], [10.291, 10.362, 6.534], [4.024, 6.796, 0.187], [9.503, 4.993, 10.263]], "O": [[8.178, 7.274, 0.44], [2.449, 7.614, 7.732], [4.7, 1.404, 7.762], [10.157, 9.095, 0.292], [3.095, 3.485, 7.427], [7.611, 8.836, 6.106], [8.561, 9.757, 8.915], [2.262, 1.659, 9.617], [6.654, 0.861, 1.798], [1.033, 5.228, 7.095], [3.618, 4.072, 10.536], [7.656, 4.517, 4.058], [6.661, 5.392, 10.568], [5.249, 8.058, 6.894], [3.012, 5.025, 2.898], [4.632, 0.788, 0.1], [7.698, 5.929, 8.433], [10.52, 2.699, 9.826], [0.186, 0.229, 9.168], [3.855, 9.343, 9.288], [2.427, 2.29, 2.972], [8.36, 9.531, 2.2], [7.306, 3.199, 9.416], [8.805, 1.284, 3.129], [1.394, 6.775, 4.114], [2.425, 10.56, 7.64], [6.605, 6.749, 4.945], [10.404, 4.245, 3.658], [5.48, 8.648, 1.84], [6.118, 7.97, 9.658], [1.8, 3.653, 5.193], [8.608, 3.374, 1.732], [1.864, 9.025, 5.212], [1.32, 1.137, 5.011], [8.635, 6.913, 3.186], [0.345, 8.827, 2.975], [3.11, 8.542, 3.035], [3.895, 2.14, 5.326], [9.511, 2.255, 5.356], [4.788, 2.661, 1.888], [6.229, 6.11, 2.413], [4.346, 0.164, 2.719], [5.377, 9.055, 4.466]], "Si": [[8.161, 5.994, 10.065], [0.044, 1.363, 6.031], [0.438, 5.368, 0.176], [1.61, 3.728, 6.82], [5.099, 1.106, 1.632], [2.431, 2.252, 4.586], [7.301, 6.075, 3.632], [1.187, 6.544, 8.058], [9.588, 10.337, 10.091], [4.421, 2.73, 6.79], [6.193, 8.177, 5.564], [8.194, 0.45, 1.876], [1.676, 8.333, 3.746], [0.782, 1.738, 8.934], [3.332, 5.542, 9.905], [4.576, 9.247, 3.049]], "Ta": [[9.108, 9.035, 7.271], [6.227, 4.651, 8.501], [4.575, 7.688, 8.633], [3.716, 0.565, 9.104], [8.797, 2.979, 10.569], [3.084, 3.608, 1.699], [8.905, 3.129, 3.694], [5.788, 7.096, 0.787], [9.59, 8.049, 1.855], [1.053, 5.362, 2.866], [1.374, 9.236, 6.952]]}}, "structure_relaxed_by_dft": {"cubic_cell_side_angstrom": 10.651, "positions_angstrom": {"N": [[4.481, 5.749, 8.592], [1.228, 4.146, 1.144], [8.859, 0.915, 0.346], [5.757, 3.706, 7.011], [0.247, 6.481, 1.488], [0.674, 2.33, 7.35], [10.598, 7.793, 7.631], [1.591, 5.875, 9.594], [10.317, 10.346, 6.544], [4.012, 6.837, 0.218], [9.489, 4.97, 10.245]], "O": [[8.289, 7.278, 0.413], [2.413, 7.61, 7.666], [4.662, 1.435, 7.81], [10.174, 9.104, 0.311], [3.071, 3.541, 7.436], [7.642, 8.832, 6.095], [8.604, 9.708, 8.893], [2.265, 1.658, 9.614], [6.658, 0.868, 1.832], [0.986, 5.237, 7.099], [3.647, 4.125, 10.543], [7.625, 4.498, 4.062], [6.65, 5.45, 10.578], [5.312, 8.073, 6.891], [3.037, 5.005, 2.828], [4.652, 0.776, 0.09], [7.705, 5.912, 8.418], [10.52, 2.695, 9.857], [0.181, 0.238, 9.18], [3.81, 9.32, 9.271], [2.394, 2.303, 3.007], [8.394, 9.547, 2.222], [7.299, 3.219, 9.478], [8.835, 1.292, 3.129], [1.451, 6.75, 4.063], [2.431, 10.561, 7.604], [6.609, 6.735, 4.957], [10.376, 4.206, 3.593], [5.539, 8.686, 1.855], [6.146, 7.97, 9.688], [1.741, 3.642, 5.206], [8.539, 3.367, 1.75], [1.913, 9.044, 5.156], [1.305, 1.114, 5.031], [8.577, 6.907, 3.148], [0.372, 8.795, 2.958], [3.155, 8.525, 3.011], [3.854, 2.146, 5.366], [9.508, 2.264, 5.366], [4.749, 2.645, 1.85], [6.153, 6.083, 2.449], [4.341, 0.166, 2.72], [5.398, 9.064, 4.467]], "Si": [[8.146, 5.991, 10.078], [0.036, 1.362, 6.039], [0.43, 5.339, 0.164], [1.578, 3.745, 6.828], [5.107, 1.105, 1.634], [2.399, 2.249, 4.602], [7.261, 6.058, 3.622], [1.163, 6.553, 8.051], [9.599, 10.33, 10.097], [4.387, 2.755, 6.812], [6.228, 8.182, 5.546], [8.208, 0.467, 1.88], [1.714, 8.306, 3.706], [0.765, 1.737, 8.96], [3.344, 5.582, 9.911], [4.609, 9.253, 3.042]], "Ta": [[9.138, 9.023, 7.25], [6.232, 4.638, 8.525], [4.663, 7.721, 8.634], [3.708, 0.539, 9.129], [8.795, 3.001, 10.598], [3.053, 3.583, 1.675], [8.884, 3.129, 3.705], [5.748, 7.083, 0.829], [9.565, 8.061, 1.848], [1.045, 5.348, 2.826], [1.441, 9.219, 6.909]]}}, "run_times": ["a learned potential's quench at 7 K/ps in LAMMPS, 4 melts to a run, 4 runs (399 to 400 atoms): 3,882 to 4,026 s each on 4 vCPUs (AMD EPYC).", "a learned potential's quench of 6 small cells in LAMMPS (81 atoms): 193 s on 4 vCPUs (AMD EPYC).", "r²SCAN relaxation, 6 runs (81 atoms): 51 to 97 s each on 16 vCPUs (Intel Xeon).", "r²SCAN single point, 6 runs (81 atoms): 6 to 15 s each on 16 vCPUs (AMD EPYC, Intel Xeon).", "HSE06 single point, 6 runs (81 atoms): 17 to 37 s each on 16 vCPUs (Intel Xeon)."]}